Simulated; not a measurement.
{"property": "segregation of a dopant, solute or vacancy to a planar fault", "host": "InAs", "host_structure": "zinc-blende", "fault": "antiphase boundary on (1 1 0)", "guest": "interstitial He, neutral", "series": ["Interstitials at the antiphase boundary on (1 1 0) in zinc-blende InAs"], "definition": "A segregation energy is that of the cell with the guest at a site, less that with it at the reference, 7.6 Å from the fault's middle. A negative one means that the fault binds the guest. The two elements change places across the boundary, so that as built like atoms bond, as many of each. As the clean fault relaxed, its two sides moved 0.6 Å sideways from the ideal structure's. The record is for this charge alone, which needn't be the stable one.", "method": "r²SCAN, with plane waves and PAW, in a fixed periodic cell of 128 sites, in which the faults lie 17 Å apart and the guest 10.6 Å from its images. The learned potential PET-MAD, which knows no charge, relaxed 29 starts, in the empty spheres and bonds near the fault and far from it. r²SCAN relaxed every atom from 9 starts, among them the potential's lowest forms, shaken and without symmetry. The plane waves faded out smoothly about a cutoff of 390 eV, with Gaussian smearing of 0.01 eV, and energies are taken to zero width. The k-mesh was 2×2×1, shifted off Γ. The DFT code's search for lower electronic states ran on each final structure, and included magnetic ones. HSE06 and PBEsol repeated the main sites as single points on r²SCAN's structures, at 300 and 300 eV. The structures were scaled by 0.996 for PBEsol, which brings the pure host to that functional's own volume. There is no spin–orbit coupling, and no vibration or temperature. Neighbours are listed out to 3.23 Å, or to 1.22 times the nearest one's distance if that is more.", "known_errors": "No segregation energy has been checked against a measurement. Wider or longer cells moved ten guests' energies by 0.003 eV (3%) on average, and at most by 0.019. A search with about three times the starts, and harder shakes, changed one of 32 cases drawn at random by over 0.01 eV: an interstitial H, by 0.08. None of those guests had a lone pair.", "segregation_energy_on_the_lowest_site_found_in_the_fault's_own_layers_eV": {"r2SCAN": -0.006, "HSE06": -0.011, "PBEsol": -0.012}, "agreement": "A method is within 0.01 of zero, so the sign is unsure. They span 0.006, or 62% of their mean size.", "lowest_site_near_the_fault": {"height_ang": -3.2, "segregation_energy_eV": {"r2SCAN": -0.036, "HSE06": -0.037, "PBEsol": -0.035}}, "sites": [{"height_ang": -1.03, "segregation_energy_eV": {"r2SCAN": -0.006, "HSE06": -0.011, "PBEsol": -0.012}, "r2SCAN": {"neighbours_ang": "1 In at 2.661, 2 In at 2.722, 1 As at 2.818, 1 As at 3.011, 2 In at 3.034, 1 As at 3.081, 2 As at 3.129", "bader_charge_e": -0.07, "gap_on_a_mesh_that_misses_the_band_edges_eV": 1.32}}, {"height_ang": 1.14, "segregation_energy_eV": {"r2SCAN": 0.081}, "r2SCAN": {"neighbours_ang": "1 In at 2.603, 2 As at 2.675, 1 As at 2.752, 2 In at 3.016, 1 In at 3.068, 1 In at 3.078, 2 As at 3.109", "bader_charge_e": -0.07, "gap_on_a_mesh_that_misses_the_band_edges_eV": 1.32}}, {"height_ang": -3.2, "segregation_energy_eV": {"r2SCAN": -0.036, "HSE06": -0.037, "PBEsol": -0.035}, "r2SCAN": {"neighbours_ang": "2 In at 2.730, 1 In at 2.763, 1 In at 2.777, 3 As at 3.026, 2 As at 3.064, 1 As at 3.089", "bader_charge_e": -0.06, "gap_on_a_mesh_that_misses_the_band_edges_eV": 1.33}}, {"height_ang": -7.57, "segregation_energy_eV": {"r2SCAN": 0.076}, "r2SCAN": {"neighbours_ang": "1 As at 2.680, 2 As at 2.692, 1 As at 2.707, 2 In at 3.027, 1 In at 3.055, 1 In at 3.065, 2 In at 3.090", "bader_charge_e": -0.07, "gap_on_a_mesh_that_misses_the_band_edges_eV": 1.32}}, {"height_ang": -7.58, "role": "the reference", "stands_at_eV": 0.0, "r2SCAN": {"neighbours_ang": "1 In at 2.682, 2 In at 2.705, 1 In at 2.726, 2 As at 3.029, 2 As at 3.053, 2 As at 3.082", "bader_charge_e": -0.07, "gap_on_a_mesh_that_misses_the_band_edges_eV": 1.33}}], "relaxation_volume_at_the_reference_from_the_cell's_pressure_r2SCAN_ang3": 3.7, "clean_fault_r2SCAN": {"energy_mJ_per_m2": 436, "expansion_along_the_normal_ang": 0.04, "volume_for_each_site_ang3": 28.57}, "perfect_crystal_r2SCAN": {"space_group": "F-43m (216)", "unstrained_cell_to_which_the_indices_refer": {"a_ang": 6.109, "b_ang": 6.109, "c_ang": 6.109, "alpha": 90.0, "beta": 90.0, "gamma": 90.0}, "bulk_modulus_at_fixed_shape_and_sites_GPa": 57, "unstrained_gap_eV": 0.09}, "structures_r2SCAN": {"about": "The atoms are those nearest the guest, in Å from it, with z along the fault's normal.", "cell_ang": [[8.64, -6.109, 0.0], [8.64, 6.109, 0.0], [0.0, 0.0, 34.639]], "at_a_height_of_-1.03_ang": ["He 0.000 0.000 0.000", "In 0.000 1.401 -2.263", "In 2.232 -1.559 -0.002", "In -2.231 -1.559 -0.002", "As 0.000 1.863 2.114", "As 0.000 3.010 -0.069", "In 2.187 0.280 2.085", "In -2.186 0.280 2.085", "As 0.000 -3.080 -0.046", "As 2.145 -0.165 -2.272", "As -2.145 -0.165 -2.272", "As 0.000 -4.238 2.117"], "at_the_reference": ["He 0.000 0.000 0.000", "In 0.000 1.568 2.176", "In 2.208 -1.563 0.040", "In -2.209 -1.562 0.039", "In 0.000 1.557 -2.238", "As -2.157 -0.004 -2.126", "As 2.158 -0.004 -2.126", "As 0.000 -3.053 -0.030", "As 0.000 3.054 -0.028", "As -2.152 -0.003 2.207", "As 2.152 -0.003 2.207"]}, "run_times": ["r²SCAN relaxation of the perfect crystal, in the DFT code (2 atoms): 10 s on 8 vCPUs (AMD EPYC).", "a search of a boundary's structures on the learned potential PET-MAD (32 atoms): 30 s on 16 vCPUs (AMD EPYC).", "r²SCAN relaxation of a fault, with single points of it and of the perfect crystal, in the DFT code (32 atoms): 606 s on 16 vCPUs (AMD EPYC 9755).", "a search of a guest's sites and forms on the learned potential PET-MAD (128 atoms): 172 s on 16 vCPUs (AMD EPYC).", "r²SCAN runs of the wide cell without a guest, in the DFT code, 2 runs (128 atoms): 30 to 507 s each on 16 vCPUs (Intel Xeon).", "r²SCAN relaxation and single point of a guest at one site, in the DFT code, 9 runs (129 atoms): 256 to 956 s each on 16 vCPUs (AMD EPYC, Intel Xeon).", "HSE06 single points on r²SCAN's structures, in the DFT code (129 atoms): 1,123 s on 32 vCPUs (Intel Xeon).", "PBEsol search for the perfect crystal's volume, in the DFT code (2 atoms): 4 s on 8 vCPUs (AMD EPYC).", "PBEsol single points on r²SCAN's structures, in the DFT code, 3 runs (129 atoms): 143 to 309 s each on 16 vCPUs (AMD EPYC, AMD EPYC 9755, Intel Xeon)."]}